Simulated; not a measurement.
{"what": "One Xe atom of 25 eV hits bare monoclinic HfO₂(-111), along the normal, as an ion from a plasma would", "aimed_at": "point 1 of an evenly scattered sequence", "series": "Other records change one of the energy, the projectile, the angle, the aim and the surface.", "method": "Born–Oppenheimer dynamics on r²SCAN forces from plane-wave PAW DFT in VASP, at a cutoff of 400 eV, with the PAW files O_GW_new, Hf_sv_GW and Xe_GW, the Γ point, Gaussian smearing of 0.08 eV and no dipole correction. Our script moved the atoms by velocity Verlet, with a varying time step. The slab was relaxed in r²SCAN, to forces of 0.03 eV/Å, and starts at rest, with no thermal or zero-point motion. The Xe arrives as a neutral atom with 25 eV far from the surface, and stands for an ion that has been neutralised on its way in. The atoms at the slab's back are on weak springs, with friction and a mass of at least 16 daltons, so that they take up the shock as a deep solid would. Atoms over 4.6 Å to the side of the first contact have a weaker friction, which takes up what would have spread sideways, unless the projectile has touched them or they're off their sites. Spin-polarised states are tried as atoms come loose. They're also tried every 70 steps while a bond is broken. If a trial's state is lower, and the atom or group that gains the moment is loose, that gets the difference back as motion, having been pulled back by too high a state. Otherwise the difference is lost. Whatever comes clear of the slab is taken out of the cell, and its energy is corrected for the rest of its way by calculating it and the slab apart. The run ends 60 fs after the last atom had 1 eV or was on its way out, or at a limit of time or steps. It goes on for up to 510 fs after the hardest collision while a halogen, or a projectile heavier than He, is driven in and most of the energy is potential, since it may then rebound. If a bond has changed, an atom other than H is over 2 Å from its place, or the slab has gained or lost an atom, it's then relaxed with its back held, which is a sudden quench.", "surface": "The slab was cut from the bulk crystal, with 3 trilayers, of which the lowest is held. Its back is bare and relaxed. For this impact it was thickened by 3.2 Å of its crystal. The cell is Hf₄₈O₉₆, over 131 Å², and 12.0 Å thick. Here only 27 atoms count as its back, and the rest are free.", "known_errors": "This is one trajectory, and no yield or mean. The first collision changes smoothly with the aim and the energy, but what leaves and what damage stays can change wholly with a shift of a few tenths of an Å, as a real surface's vibrations would bring. The surface is undamaged, where one under a plasma is soon disordered. The electrons stay in their ground state, so an ion's neutralisation energy and any heating of the electrons are left out. Along the part of its path that lies no more than 1 Å outside the slab, Lindhard and Scharff's formula puts the projectile's loss to them at 1.5 eV (6% of its energy), which is only a rough guide for so slow an atom, and ignores the slab's gap, which should lessen it. The usual cells' sizes and frictions were tested with the learned potential NEP89 and a ZBL repulsion, on 780 impacts of Ar at 25 to 75 eV on 13 surfaces, against cells of about 800 to 1,500 atoms, which for the amorphous ones were wider but no deeper. The projectile's fate was the same in 97%, and the energy that it kept differed by a mean 0.4% of the impact's. Where either cell lost an atom off its top, both lost as many in about 70%. The counts of broken bonds differed by 28% of their mean. This sort of impact hasn't been checked against measurements.", "depths": "Depths count down from the host's top, which is the highest atom of its own elements in the slab at rest, outside any loose molecule, and are negative above that. Bonds are judged by distance.", "first_atoms_near_the_line_of_flight_in_r²SCAN": [{"atom": "O", "depth_Å": 1.17, "off_the_line_by_Å": 0.8, "bonded_to": "3 Hf", "its_shortest_bond_Å": 2.07, "Bader_charge_e": -1.32}, {"atom": "Hf", "depth_Å": 1.18, "off_the_line_by_Å": 1.59, "bonded_to": "6 O", "its_shortest_bond_Å": 2.0, "Bader_charge_e": 2.62}, {"atom": "O", "depth_Å": 3.14, "off_the_line_by_Å": 1.78, "bonded_to": "3 Hf", "its_shortest_bond_Å": 2.0, "Bader_charge_e": -1.28}, {"atom": "O", "depth_Å": 5.07, "off_the_line_by_Å": 0.73, "bonded_to": "4 Hf", "its_shortest_bond_Å": 2.14, "Bader_charge_e": -1.36}], "outcome_in_r²SCAN": "The Xe is reflected, and keeps 3.97 eV (15.9% of its energy). Nothing else leaves within 422 fs. No bond is left broken or new.", "the_trajectory_in_r²SCAN": {"fs": 422, "steps": 151, "the_projectile's_greatest_depth_Å": 0.56, "its_closest_approaches_Å": {"Hf": 2.1, "O": 2.16}, "what_came_clear": [{"what": "Xe", "through": "the top", "clear_after_fs": 323, "kinetic_energy_far_away_eV": 3.97, "degrees_from_the_normal": 21, "turned_by_degrees": 159, "cost_of_the_rest_of_its_way_when_taken_out_eV": 0.03}], "greatest_kinetic_energy_of_one_of_the_slab's_atoms_eV": {"O": {"in_the_trajectory": 3.08, "from_a_head-on_collision_of_two_free_atoms": 9.68}, "Hf": {"in_the_trajectory": 5.56, "from_a_head-on_collision_of_two_free_atoms": 24.42}}, "where_the_energy_is_at_the_end_eV": {"the_motion_of_all_that_left": 3.97, "the_motion_of_all_that_stayed": 6.04, "potential_energy": 8.1, "taken_up_by_friction": 7.14, "lost_by_the_total's_error": -0.26}, "some_steps": {"columns": ["fs", "the projectile's depth, Å", "its kinetic energy, eV", "its nearest atom, Å", "the slab's kinetic energy, eV", "the potential energy, eV"], "rows": [[1.3, -3.37, 25.05, "O 4.08", 0.0, -0.05], [11.6, -2.75, 25.08, "O 3.58", 0.0, -0.08], [22.3, -2.1, 24.98, "O 3.11", 0.0, 0.01], [33.0, -1.45, 24.1, "O 2.74", 0.03, 0.86], [43.9, -0.83, 20.3, "O 2.28", 0.47, 4.21], [58.0, -0.17, 9.51, "Hf 2.12", 4.03, 11.48], [60.2, -0.09, 7.96, "Hf 2.10", 4.84, 12.21], [80.1, 0.35, 3.93, "Hf 2.47", 8.39, 12.67], [163.8, 0.03, 2.27, "O 2.66", 5.62, 16.28], [220.8, -1.07, 3.79, "O 2.88", 5.88, 13.35], [247.8, -1.68, 3.99, "O 3.34", 5.55, 12.82], [301.6, -2.9, 4.01, "O 3.87", 8.19, 8.72], [343.6, null, null, null, 9.47, 6.47], [385.6, null, null, null, 6.98, 7.95]]}}, "the_hardest_collision": {"about": "The step with the greatest force on the projectile, before anything had left. Its potential energy counts from the slab at rest and the projectile far away, and is a single point in each method on r²SCAN's structures.", "fs": 60.2, "depth_Å": -0.09, "nearest_atom": "Hf", "distance_Å": 2.1, "r²SCAN_force_eV_per_Å": 25.3, "the_projectile's_kinetic_energy_eV": 7.96, "potential_energy_eV": {"r²SCAN": 12.21, "r²SCAN+rVV10": 11.84, "PBEsol": 11.14, "RPBE": 13.04}, "the_methods'_spread": "1.90 eV, which is 8% of the impact's energy", "potential_energy_in_tests_eV": {"r²SCAN with a cutoff of 600 eV": 12.19}}, "starting_structure": {"about": "36 atoms at and beneath the first contact, relaxed in r²SCAN. All places are in Cartesian Å, with x and y from the aim, and z from the host's top. The line of flight crosses x = y = 0 at z = 2.00.", "cell": [[11.87, 0.0, 0.0], [-4.945, 11.033, 0.0], [0.0, 0.0, 26.0]], "r²SCAN_gap_on_these_k-points_eV": 4.42, "atoms": ["O 0.83 2.14 0.00", "O 0.17 -5.21 0.00", "O -2.49 -2.45 -0.44", "O 3.78 1.22 -0.44", "O -1.83 4.90 -0.44", "O -1.90 1.15 -0.56", "O 3.71 -2.53 -0.56", "Hf -0.69 3.01 -0.90", "Hf -1.35 -4.34 -0.90", "Hf 4.92 -0.66 -0.90", "O -0.06 -2.66 -0.96", "O 0.60 4.69 -0.96", "O 0.72 -0.34 -1.17", "Hf -1.30 -0.92 -1.18", "Hf 1.92 1.33 -1.43", "Hf -4.34 -2.35 -1.43", "Hf 1.85 -2.13 -1.48", "Hf -3.76 1.55 -1.48", "O -3.33 -0.46 -1.97", "O 2.93 3.22 -1.97", "O 2.27 -4.14 -1.97", "O 3.08 -0.56 -2.18", "O -2.53 3.12 -2.18", "O -3.19 -4.23 -2.18", "O 0.24 2.26 -2.50", "O -0.42 -5.10 -2.50", "O -1.24 -1.28 -3.14", "O 1.46 -2.20 -3.54", "O -4.14 1.48 -3.54", "O 2.26 1.37 -3.76", "Hf -2.99 -0.39 -4.08", "O -1.72 1.22 -4.22", "Hf 2.77 -0.61 -4.30", "Hf 0.22 1.81 -4.49", "Hf -0.30 -2.14 -4.77", "O 0.70 -0.19 -5.07"]}, "run_times": ["r²SCAN relaxation in VASP (144 atoms): 2,528 s on 32 vCPUs (Intel Xeon).", "single points of a free atom or molecule in VASP, in several spin states (r²SCAN), 2 runs (1 atoms): 43 to 139 s each on 16 vCPUs (AMD EPYC).", "a leg of a r²SCAN trajectory in VASP, 3 runs (145 atoms): 3,499 to 7,365 s each on 32 vCPUs (AMD EPYC, Intel Xeon).", "single points in VASP (r²SCAN, r²SCAN+rVV10, PBEsol, RPBE), 2 runs (144 to 145 atoms): 676 to 798 s each on 32 vCPUs (AMD EPYC, Intel Xeon).", "single points of a free atom or molecule in VASP, in several spin states (r²SCAN, r²SCAN+rVV10, PBEsol, RPBE) (1 atoms): 111 s on 16 vCPUs (AMD EPYC).", "r²SCAN relaxation in VASP, after an impact (144 atoms): 2,615 s on 32 vCPUs (Intel Xeon).", "r²SCAN single point in VASP, with Bader's charges by critic2 (144 atoms): 340 s on 32 vCPUs (Intel Xeon).", "single point in VASP (r²SCAN), 2 runs (144 to 145 atoms): 375 to 533 s each on 32 vCPUs (AMD EPYC)."]}